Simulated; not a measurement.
{"title": "Electromigration barriers: the Si interstitial in LuSi", "crystal": {"formula": "LuSi", "structure": "CrB type", "space group": "Cmcm (63)", "r²SCAN conventional cell's edges in Å, and its angles": [4.135, 10.232, 3.748, 90.0, 90.0, 90.0]}, "method": "Plane-wave PAW DFT in our DFT code, in a periodic cell of 96 sites, at the perfect crystal's lattice at 0 K, with no spin–orbit coupling or zero-point energy. The learned potential PET-MAD proposed the starting structures, and gives none of the values. Structures and vibrations are r²SCAN's, without spin, with 0.25 eV of Gaussian smearing and k-points about 0.24 Å⁻¹ apart. Energies are single points on an interpolated mesh that is three times as fine, extrapolated from 0.15 eV of smearing to none, each with a search for lower electronic and magnetic states at 0.41 Å⁻¹. PBEsol and RPBE take those structures, scaled to their own volumes of the crystal. The smooth cutoff's middle is 360 eV in r²SCAN and 360 eV in the others. Each energy is corrected to zero pressure, by r²SCAN's stress and bulk modulus.", "lab_check": "This method missed its lab check. The main method differed from the measured values of 12 energies of vacancies' formation and migration by 12% on average; 5 elements' activation energies of self-diffusion by 3% on average; 5 elements' diffusion coefficients at high temperatures by a factor of 6.9 on average (all too low); 7 tracers' activation energies in compounds by 27% on average (5 too high); and 4 tracers' diffusion coefficients in compounds by a factor of 110 on average (all too low). Those are in Al, Co, Cu, Mo, MoSi2, Ni2Si, Ni3Al, NiAl, TiAl and W, and we found no firm value for Ru, Rh or Ir. Only the compounds' tracers were outside our limits. Compounds were taken as exactly stoichiometric, though a slight excess of one element can move their energies by more than these misses.", "our_tests": "In r²SCAN, in five or six crystals of high symmetry, cells of over twice the size moved 24 single defects' formation energies by 2% on average (0.13 eV at most), and 10 vacancies' barriers by 2% (0.08 eV). One of those cells' 9 searches for an interstitial missed its lowest form, by 0.2 eV. Denser k-points moved such energies by under 1% on average, and prefactors by up to threefold. A second search, on another potential, repeated 20 of 20 defects' barriers, and VASP's single points differed on 13 by under 1% on average (0.04 eV at most). A search can still miss a lower form or route. ", "about": "As this defect travels it carries 1 Si atom with it. A migration barrier is the highest saddle of the lowest route found on which the defect advances without end, over the lowest form that has the same atoms, which needn't lie on that route. How much it carries depends on its number too, so the activation energy adds its formation energy, with atoms taken from or given to the bulk. That is an effective energy at 300 °C, with the chemical potentials that the bulk's single defects set at the exact composition. Rates are from classical harmonic transition-state theory, with the forms in equilibrium with each other, and are poor for barriers under about 0.15 eV. All methods use r²SCAN's vibrations of all the free atoms, in which any mode under 1.0 THz counts as that, but for a saddle's unstable one. Diffusion is that of a walk on the listed hops. A hop with no prefactor of its own takes that of r²SCAN's limiting one, and a form with no vibrations of its own takes the entropy of r²SCAN's lowest. The walk's count of parallel paths can be threefold off. The temperatures stand for a working chip, an accelerated test and the hottest step in making its wiring, at zero pressure. The current's force isn't calculated here. Lengths are in Å, volumes in Å³, charges in e and moments in μB. Bader charges are rough, and are left out where the program found their basins unstable.", "search": {"about": "The potential tried the extra atom's hops, alone and in exchange with a neighbour. The defect could have at most two further misplaced atoms or empty sites, within about 5 Å. It sought no saddle over 7 eV. r²SCAN screened the likely hops by single points, and refined the lowest routes by climbing-image elastic bands.", "on the potential": {"forms": 3, "elastic bands": 193}, "in r²SCAN": {"single points": 14, "relaxations": 7, "elastic bands": 8}}, "effective formation energy of its lowest form, eV": {"r²SCAN": 3.51, "PBEsol": 3.11, "RPBE": 3.17, "spread": "0.40 eV, or 12% of their mean size"}, "supercell": [[-8.2702, 10.2317, 0.0], [8.2702, 10.2317, 0.0], [8.2702, 0.0, -11.2452]], "perfect crystal, in r²SCAN": {"Si": {"mean Bader charge": -1.46, "mean Bader volume": 24.0}, "Lu": {"mean Bader charge": 1.46, "mean Bader volume": 15.6}}, "forms, with energies over each method's lowest": [{"form": 1, "energy, eV": {"r²SCAN": 0.0, "PBEsol": 0.0, "RPBE": 0.0}, "in r²SCAN": {"parts": [{"part": "Si interstitial", "neighbours": {"Si": "2 at 2.37, 2 at 2.92, 1 at 3.00", "Lu": "2 at 2.51, 2 at 2.54"}, "Bader charge": -1.1, "Bader volume": 17.8}], "structure": {"elements, in order": "Si49Lu48", "positions": [[-2.0559, 9.4128, -0.9523], [-2.0675, 11.025, -2.8114], [6.2522, 9.4053, -8.4339], [6.2676, 11.017, -10.3578], [8.2766, 14.5522, -8.4338], [8.2745, 16.1593, -10.3095], [8.2545, 4.2835, -8.4339], [8.2585, 5.9161, -10.3035], [2.0676, 9.3799, -4.6633], [2.0678, 11.0532, -6.5413], [2.0676, 9.4343, -0.9394], [2.0676, 11.0241, -2.8281], [10.3378, 9.4325, -8.4339], [10.3378, 11.037, -10.3124], [4.1654, 14.5545, -4.666], [4.1466, 16.1474, -6.5645], [4.1318, 14.545, -0.9383], [4.1387, 16.155, -2.8074], [4.1284, 4.3205, -8.4338], [4.1307, 5.9275, -10.3095], [2.0679, 9.475, -8.4339], [2.0678, 11.0531, -10.3265], [4.1318, 4.3133, -4.6843], [4.1307, 5.9275, -6.5581], [4.1655, 4.3227, -0.9566], [4.1388, 5.9233, -2.8152], [4.1494, 14.5134, -8.4339], [4.1466, 16.1473, -10.3033], [6.2143, 9.4128, -4.6704], [6.2676, 11.017, -6.5101], [6.1912, 9.413, -0.952], [6.2027, 11.025, -2.8112], [6.1536, 19.6372, -8.4339], [14.4084, 11.0171, -10.3574], [0.0031, 4.3134, -4.6844], [8.2745, 16.1593, -6.5582], [-0.0309, 4.3226, -0.9567], [-0.0038, 5.9233, -2.8153], [-0.0309, 14.5544, -4.6658], [8.2585, 5.9161, -6.5643], [0.0031, 14.5451, -0.9382], [-0.0038, 16.155, -2.8073], [10.3378, 9.4344, -4.6831], [10.3379, 11.037, -6.5554], [-6.2027, 9.3798, -0.9593], [2.0676, 0.7924, -2.7945], [-2.079, 9.413, -4.6706], [-2.1321, 11.0171, -6.5105], [2.069, 2.2429, 2.8112], [-2.0742, 6.5521, -0.9405], [-2.0676, 13.905, -2.8112], [6.1891, 6.5677, -8.4339], [6.2202, 13.9185, -10.3074], [8.2785, 11.6657, -8.4339], [8.2629, 19.0408, -10.3107], [-0.2908, 11.6124, -8.4339], [8.2879, 8.7867, -10.3173], [2.0675, 6.5432, -4.684], [2.0669, 14.0282, -6.419], [2.0675, 6.5599, -0.946], [2.0674, 13.9095, -2.8107], [10.3377, 6.5478, -8.4339], [10.3377, 13.9162, -10.3077], [4.1488, 11.6671, -4.6869], [4.1176, 19.0183, -6.5506], [4.1162, 11.669, -0.9603], [-4.1359, 8.7888, -2.8087], [12.3971, 11.6657, -8.4339], [4.1427, 8.809, -10.311], [2.0675, 6.5729, -8.4338], [10.3372, 3.7965, -10.4487], [4.1163, 1.4374, -4.6623], [4.1427, 8.809, -6.5568], [-4.1214, 11.667, -0.9357], [4.1344, 8.7888, -2.8139], [4.4271, 11.6113, -8.4339], [12.3878, 8.7866, -10.3172], [6.1961, 6.5521, -4.682], [6.2201, 13.9185, -6.5603], [-2.0612, 16.7838, -0.9403], [6.2026, 13.905, -2.8114], [6.216, 16.7993, -8.4339], [6.1849, 3.687, -10.3074], [8.2892, 11.6691, -4.6623], [-0.0073, 8.8091, -6.5571], [-0.0135, 1.4354, -0.9356], [0.0008, 8.7887, -2.814], [-0.0135, 11.6671, -4.687], [8.2879, 8.7867, -6.5505], [0.019, 11.669, -0.9604], [8.271, 8.7888, -2.8086], [2.0675, 16.7917, -4.6765], [2.0675, 3.6846, -6.56], [2.0675, 16.7749, -0.9385], [2.0674, 3.6778, -2.8119], [6.2091, 16.7837, -4.6822], [6.1849, 3.687, -6.5603]]}}}, {"form": 2, "energy, eV": {"r²SCAN": 0.2, "PBEsol": 0.25, "RPBE": 0.21}, "in r²SCAN": {"parts": [{"part": "Si interstitial", "neighbours": {"Si": "2 at 2.33", "Lu": "2 at 2.45, 2 at 2.74"}}]}}, {"form": 3, "energy, eV": {"r²SCAN": 0.78, "PBEsol": 1.07, "RPBE": 0.8}, "in r²SCAN": {"parts": [{"part": "Si interstitial", "neighbours": {"Si": "1 at 2.09", "Lu": "1 at 2.32, 4 at 2.79"}}], "dumbbell": "Si and Si share Si's site, 2.09 Å apart along about ⟨010⟩.", "other atoms far off any site, with that distance": [["Si", 0.83], ["Lu", 0.71]]}}], "hops, with energies likewise": [{"hop": 1, "from form": 2, "to form": 1, "moves": ["Si goes 0.94 Å along about ⟨010⟩"], "saddle, eV": {"r²SCAN": 0.28, "PBEsol": 0.22, "RPBE": 0.26}}, {"hop": 2, "from form": 1, "to form": 3, "moves": ["Si goes 1.88 Å along about ⟨001⟩"], "saddle, eV": {"r²SCAN": 0.98, "PBEsol": 1.1, "RPBE": 0.93}, "r²SCAN Vineyard prefactor from form 1, THz": 3.9}, {"hop": 3, "from form": 3, "to form": 1, "moves": ["Si goes 2.22 Å"], "saddle, eV": {"r²SCAN": 1.37, "PBEsol": 1.49, "RPBE": 1.3}, "r²SCAN Vineyard prefactor from form 1, THz": 6.2}, {"hop": 4, "from form": 1, "to form": 3, "moves": ["Si goes 2.22 Å along about ⟨010⟩, from off the sites to Si's site", "Si goes 1.31 Å along about ⟨010⟩, from Si's site to off the sites"], "saddle, eV": {"r²SCAN": 1.4, "PBEsol": 1.61, "RPBE": 1.31}, "r²SCAN Vineyard prefactor from form 1, THz": 4.3}], "directions": {"along a": {"the hops in one period of r²SCAN's route, each in some orientation and sense": [3, 3], "limiting hop": {"r²SCAN": 3, "PBEsol": 3, "RPBE": 3}, "migration barrier, eV": {"r²SCAN": 1.37, "PBEsol": 1.49, "RPBE": 1.3, "spread": "0.19 eV, or 13% of their mean size"}, "activation energy, with its formation, eV": {"r²SCAN": 4.88, "PBEsol": 4.6, "RPBE": 4.47, "spread": "0.41 eV, or 9% of their mean size"}, "r²SCAN migration volume": 7.1, "rates": {"r²SCAN unstable mode, i THz": 3.7, "r²SCAN Vineyard prefactor from form 1, in the fixed cell, THz": 6.2, "prefactor with thermal expansion, as used, THz": 32.0, "log10 of the passages over one such saddle each way, per second, over the number of defects in the lowest form": {"100 °C": {"r²SCAN": -5.0, "PBEsol": -6.6, "RPBE": -4.1, "spread": 2.5}, "300 °C": {"r²SCAN": 1.4, "PBEsol": 0.4, "RPBE": 2.0, "spread": 1.6}, "400 °C": {"r²SCAN": 3.2, "PBEsol": 2.3, "RPBE": 3.7, "spread": 1.4}}}, "log10 of the defect's own diffusion coefficient at 300 °C, in cm²/s": {"r²SCAN": -13.6, "PBEsol": -14.7, "RPBE": -13.0}, "limiting saddle, in r²SCAN": {"moving atoms": [{"element": "Si", "off the straight line": 0.18, "neighbours": {"Si": "1 at 2.21", "Lu": "1 at 2.38, 2 at 2.54"}}], "structure": {"elements, in order": "Si49Lu48", "positions": [[-2.0605, 9.4043, -0.9562], [-2.0146, 11.0178, -2.8689], [6.21, 9.4039, -8.4146], [6.2209, 10.9842, -10.3079], [8.2309, 14.5172, -8.4458], [8.2458, 16.1112, -10.3081], [8.2042, 4.3701, -8.378], [8.1248, 6.0885, -10.3086], [2.0713, 9.4137, -4.667], [2.0775, 10.9923, -6.5327], [2.0675, 9.4656, -0.9346], [2.0691, 11.0471, -2.8111], [10.3378, 9.4657, -8.4365], [10.3404, 11.0568, -10.3081], [4.1208, 14.532, -4.6924], [4.1342, 16.1769, -6.5473], [4.1303, 14.5216, -0.9386], [4.1198, 16.1239, -2.8245], [4.1304, 4.2896, -8.4327], [4.1183, 5.8837, -10.3082], [2.1179, 9.273, -8.3441], [3.0641, 12.4943, -10.3067], [4.1209, 4.3007, -4.679], [4.12, 5.8921, -6.5469], [4.084, 4.3683, -0.9672], [4.1344, 5.9451, -2.8238], [4.0841, 14.6004, -8.404], [4.1308, 16.2037, -10.3085], [6.2204, 9.4203, -4.6479], [6.2561, 11.0176, -6.5018], [6.229, 9.4398, -0.9273], [6.2425, 11.0447, -2.7813], [6.229, 19.6715, -8.4438], [14.5077, 11.0548, -10.3082], [-0.0155, 4.3079, -4.6985], [8.2517, 16.1304, -6.5703], [-0.0662, 4.3703, -0.9938], [-0.0367, 5.9347, -2.8585], [-0.0154, 14.5394, -4.6728], [8.2337, 5.9345, -6.513], [-0.0393, 14.5174, -0.9253], [-0.0184, 16.1305, -2.801], [10.3417, 9.4135, -4.7038], [10.3395, 11.0468, -6.5601], [-6.1525, 9.2737, -1.0266], [2.0776, 0.7616, -2.8383], [-2.0501, 9.4204, -4.7227], [-2.0278, 11.0448, -6.5897], [2.0162, 0.3155, 0.9374], [-2.1162, 6.5605, -0.9696], [-2.0986, 13.9038, -2.7911], [6.1543, 6.5603, -8.4017], [6.0967, 13.8623, -10.3081], [8.2546, 11.6627, -8.4341], [8.2446, 18.9498, -10.308], [0.0956, 11.6938, -8.4885], [8.2667, 8.8404, -10.3081], [2.0557, 6.5445, -4.6901], [2.0458, 13.9248, -6.5524], [2.0298, 6.6437, -1.0273], [2.0522, 13.9031, -2.8098], [10.3001, 6.6437, -8.3445], [10.3245, 13.8969, -10.3082], [4.1519, 11.6589, -4.6588], [4.147, 19.045, -6.5728], [4.1487, 11.6679, -0.9315], [-4.1028, 8.748, -2.8802], [12.419, 11.6678, -8.4396], [4.1721, 8.7093, -10.308], [2.0528, 6.4757, -8.4207], [10.1086, 4.3081, -10.3088], [4.1519, 1.4274, -4.7124], [4.1676, 8.7477, -6.4905], [-4.0392, 11.5644, -1.1219], [4.147, 8.8135, -2.7981], [4.2317, 11.5636, -8.2482], [12.4168, 8.8206, -10.3082], [6.1911, 6.5496, -4.6699], [6.1716, 13.9035, -6.5801], [-2.0712, 16.7924, -0.9378], [6.1896, 13.9066, -2.8208], [6.1989, 16.7923, -8.4334], [6.2179, 3.7013, -10.3084], [8.2893, 11.669, -4.6682], [0.0005, 8.7756, -6.5573], [0.0957, 1.4622, -0.8825], [0.0006, 8.7977, -2.8257], [0.019, 11.6691, -4.7029], [8.2711, 8.7975, -6.5452], [-0.0157, 11.6628, -0.9367], [8.2709, 8.7756, -2.8137], [2.0556, 16.7762, -4.6811], [2.0521, 3.6714, -6.5613], [2.0527, 16.7078, -0.9503], [2.0457, 3.6932, -2.8195], [6.1909, 16.7813, -4.7014], [6.1898, 3.6748, -6.5505]]}}}, "along b": {"the hops in one period of r²SCAN's route, each in some orientation and sense": [4, 3], "limiting hop": {"r²SCAN": 4, "PBEsol": 4, "RPBE": 4}, "migration barrier, eV": {"r²SCAN": 1.4, "PBEsol": 1.61, "RPBE": 1.31, "spread": "0.30 eV, or 21% of their mean size"}, "activation energy, with its formation, eV": {"r²SCAN": 4.91, "PBEsol": 4.72, "RPBE": 4.48, "spread": "0.43 eV, or 9% of their mean size"}, "r²SCAN migration volume": 9.9, "rates": {"r²SCAN unstable mode, i THz": 1.9, "r²SCAN Vineyard prefactor from form 1, in the fixed cell, THz": 4.3, "prefactor with thermal expansion, as used, THz": 42.0, "log10 of the passages over one such saddle each way, per second, over the number of defects in the lowest form": {"100 °C": {"r²SCAN": -5.3, "PBEsol": -8.1, "RPBE": -4.1, "spread": 4.0}, "300 °C": {"r²SCAN": 1.3, "PBEsol": -0.5, "RPBE": 2.1, "spread": 2.6}, "400 °C": {"r²SCAN": 3.1, "PBEsol": 1.6, "RPBE": 3.8, "spread": 2.2}}}, "log10 of the defect's own diffusion coefficient at 300 °C, in cm²/s": {"r²SCAN": -13.4, "PBEsol": -15.1, "RPBE": -12.7}, "limiting saddle, in r²SCAN": {"moving atoms": [{"element": "Si", "off the straight line": 0.61, "neighbours": {"Si": "1 at 2.21, 2 at 2.29", "Lu": "1 at 2.45"}}, {"element": "Si", "off the straight line": 0.34, "neighbours": {"Si": "1 at 2.21", "Lu": "1 at 2.53, 2 at 2.69, 2 at 2.92"}}], "structure": {"elements, in order": "Si49Lu48", "positions": [[-2.1029, 9.39, -0.9265], [-2.096, 11.0321, -2.7728], [6.2413, 9.4493, -8.4339], [6.2908, 11.0104, -10.3798], [8.2617, 14.4977, -8.4338], [8.2581, 16.1175, -10.3188], [8.2776, 4.2758, -8.4338], [8.2707, 5.9101, -10.2989], [2.0339, 9.3989, -4.6386], [1.9196, 11.1339, -6.2966], [2.0668, 9.4275, -0.9399], [2.0601, 11.027, -2.8137], [10.3438, 9.4278, -8.4338], [10.3449, 11.0254, -10.314], [4.137, 14.548, -4.682], [4.1447, 16.2052, -6.5314], [4.1363, 14.5505, -0.9338], [4.1259, 16.1498, -2.7998], [4.1568, 4.2809, -8.4338], [4.1345, 5.9206, -10.3139], [1.7261, 8.8207, -8.4349], [1.9194, 11.1336, -10.5711], [4.1362, 4.3187, -4.6886], [4.1344, 5.9205, -6.5536], [4.137, 4.3163, -0.9403], [4.1258, 5.918, -2.8226], [4.1422, 14.6934, -8.4338], [4.1446, 16.2051, -10.3362], [6.1672, 9.39, -4.6962], [6.2907, 11.0103, -6.488], [6.1617, 9.4374, -0.9779], [6.1741, 11.0322, -2.8499], [6.1708, 19.6489, -8.4339], [14.4464, 11.0322, -10.3255], [0.0115, 4.3056, -4.6579], [8.2582, 16.1175, -6.5488], [0.0048, 4.3199, -0.9325], [-0.0033, 5.9212, -2.799], [0.0049, 14.5516, -4.6899], [8.2707, 5.9101, -6.5687], [0.0115, 14.5373, -0.9645], [-0.0033, 16.1529, -2.8234], [10.3371, 9.4275, -4.6827], [10.3449, 11.0254, -6.5538], [-6.2365, 9.3991, -0.9842], [2.0601, 0.7952, -2.809], [-2.1083, 9.4374, -4.645], [-2.0939, 11.0323, -6.5423], [2.6733, 0.5874, 2.8113], [-2.0741, 6.5486, -0.9192], [-2.0722, 13.9187, -2.8188], [6.1944, 6.5648, -8.4338], [6.249, 13.9538, -10.3761], [8.2937, 11.6542, -8.4339], [8.1686, 18.994, -10.4088], [-0.0488, 11.5932, -8.434], [8.2891, 8.7815, -10.3151], [2.0549, 6.5411, -4.6829], [2.0898, 13.9349, -6.5712], [2.0641, 6.5527, -0.943], [2.0739, 13.9178, -2.8074], [10.3467, 6.5653, -8.4338], [10.3368, 13.8868, -10.3281], [4.1487, 11.6833, -4.676], [4.1291, 19.0424, -6.5474], [4.1257, 11.6719, -0.9536], [-4.1535, 8.7854, -2.8037], [12.4042, 11.657, -8.4338], [4.0422, 8.8821, -10.2059], [2.0696, 6.3094, -8.4337], [10.36, 3.703, -10.2964], [4.1258, 1.4402, -4.669], [4.0419, 8.8819, -6.6622], [-4.1215, 11.6832, -0.9465], [4.1166, 8.7854, -2.8189], [4.786, 12.0576, -8.4339], [12.3993, 8.8107, -10.3203], [6.1961, 6.5486, -4.7033], [6.2489, 13.9538, -6.4915], [-2.0716, 16.785, -0.9644], [6.1981, 13.9187, -2.8036], [6.2088, 16.7917, -8.4338], [6.2042, 3.676, -10.3111], [8.2932, 11.6606, -4.6556], [-0.1009, 8.7623, -6.4596], [-0.0887, 1.4615, -1.0084], [-0.029, 8.7849, -2.7798], [-0.0886, 11.6933, -4.6142], [8.2891, 8.7814, -6.5526], [0.023, 11.6607, -0.967], [8.2411, 8.7849, -2.8429], [2.0641, 16.7844, -4.6794], [2.0666, 3.6551, -6.5394], [2.0548, 16.7729, -0.9395], [2.0739, 3.6861, -2.815], [6.1987, 16.785, -4.6581], [6.2043, 3.676, -6.5565]]}}}, "along c": {"the hops in one period of r²SCAN's route, each in some orientation and sense": [2, 2], "limiting hop": {"r²SCAN": 2, "PBEsol": 2, "RPBE": 2}, "migration barrier, eV": {"r²SCAN": 0.98, "PBEsol": 1.1, "RPBE": 0.93, "spread": "0.17 eV, or 17% of their mean size"}, "activation energy, with its formation, eV": {"r²SCAN": 4.48, "PBEsol": 4.21, "RPBE": 4.09, "spread": "0.39 eV, or 9% of their mean size"}, "r²SCAN migration volume": 6.4, "rates": {"r²SCAN unstable mode, i THz": 2.1, "r²SCAN Vineyard prefactor from form 1, in the fixed cell, THz": 3.9, "prefactor with thermal expansion, as used, THz": 17.0, "log10 of the passages over one such saddle each way, per second, over the number of defects in the lowest form": {"100 °C": {"r²SCAN": 0.0, "PBEsol": -1.6, "RPBE": 0.7, "spread": 2.3}, "300 °C": {"r²SCAN": 4.6, "PBEsol": 3.6, "RPBE": 5.1, "spread": 1.5}, "400 °C": {"r²SCAN": 5.9, "PBEsol": 5.0, "RPBE": 6.3, "spread": 1.3}}}, "log10 of the defect's own diffusion coefficient at 300 °C, in cm²/s": {"r²SCAN": -10.5, "PBEsol": -11.6, "RPBE": -10.1}, "limiting saddle, in r²SCAN": {"moving atoms": [{"element": "Si", "off the straight line": 0.12, "neighbours": {"Si": "1 at 2.18", "Lu": "1 at 2.37, 2 at 2.60"}}], "structure": {"elements, in order": "Si49Lu48", "positions": [[-2.0989, 9.4538, -0.9245], [-2.1125, 11.0586, -2.7749], [6.2238, 9.4055, -8.4063], [6.1897, 11.0397, -10.2976], [8.2591, 14.5075, -8.4345], [8.2783, 16.1046, -10.3124], [8.2742, 4.3508, -8.4776], [8.1815, 6.0326, -10.3416], [2.0675, 9.4087, -4.6437], [2.0675, 10.9265, -6.5246], [2.0675, 9.4766, -0.933], [2.0675, 11.0534, -2.8121], [10.3378, 9.4446, -8.4339], [10.3378, 11.0529, -10.3007], [4.1123, 14.5262, -4.7188], [4.1344, 16.1362, -6.5885], [4.1301, 14.532, -0.9547], [4.1158, 16.144, -2.8403], [4.1463, 4.2758, -8.4344], [4.1269, 5.8729, -10.3124], [2.0675, 9.1699, -8.3009], [2.0675, 10.4726, -10.2326], [4.154, 4.3043, -4.6897], [4.1459, 5.8865, -6.5583], [4.2104, 4.4021, -1.0145], [4.1715, 5.962, -2.8698], [4.1311, 14.5825, -8.4776], [4.2238, 16.2643, -10.3416], [6.2313, 9.4264, -4.6453], [6.2466, 11.014, -6.511], [6.234, 9.4538, -0.9245], [6.2475, 11.0586, -2.7749], [6.1815, 19.6371, -8.4063], [14.4858, 11.0397, -10.2976], [-0.019, 4.3043, -4.6897], [8.2594, 16.1182, -6.5582], [-0.0754, 4.402, -1.0146], [-0.0365, 5.962, -2.8698], [0.0228, 14.5262, -4.7188], [8.2709, 5.9045, -6.5886], [0.005, 14.532, -0.9547], [0.0193, 16.1439, -2.8404], [10.3378, 9.4306, -4.6673], [10.3378, 11.0323, -6.5445], [-6.2027, 9.3096, -0.9929], [2.0675, 0.8247, -2.765], [-2.0962, 9.4263, -4.6453], [-2.1115, 11.014, -6.511], [2.0675, 2.2699, 1.8153], [-2.1186, 6.5827, -0.9716], [-2.0475, 13.9171, -2.8304], [6.1796, 6.555, -8.4272], [6.2046, 13.9234, -10.3246], [8.2677, 11.6541, -8.4243], [8.2235, 18.9232, -10.2749], [-0.1075, 11.5689, -8.3448], [8.2565, 8.8378, -10.3152], [2.0675, 6.5355, -4.6896], [2.0675, 13.8707, -6.6493], [2.0675, 6.6853, -1.0611], [2.0675, 13.9045, -2.8257], [10.3378, 6.6075, -8.424], [10.3378, 13.8931, -10.3136], [4.1437, 11.6519, -4.6769], [4.1215, 19.018, -6.5421], [4.1433, 11.6765, -0.9351], [-4.1383, 8.7926, -2.8093], [12.4079, 11.6541, -8.4243], [4.1818, 8.6915, -10.2749], [2.0675, 6.4297, -8.4103], [10.3378, 4.3279, -10.6026], [4.1143, 1.4411, -4.6638], [4.1704, 8.7495, -6.4927], [-4.2452, 11.7105, -0.7956], [4.1626, 8.8194, -2.7931], [4.2425, 11.5689, -8.3449], [12.4191, 8.8378, -10.3152], [6.2332, 6.5491, -4.7094], [6.1777, 13.895, -6.5901], [-2.0166, 16.8144, -0.9717], [6.1826, 13.9171, -2.8304], [6.2257, 16.7867, -8.4272], [6.2007, 3.6917, -10.3246], [8.291, 11.6727, -4.6637], [-0.0354, 8.7494, -6.4927], [0.1101, 1.4788, -0.7957], [-0.0276, 8.8194, -2.7931], [-0.0086, 11.6519, -4.6769], [8.2839, 8.7863, -6.5421], [-0.0083, 11.6765, -0.9351], [8.2734, 8.7926, -2.8093], [2.0675, 16.7813, -4.7144], [2.0675, 3.6617, -6.5476], [2.0675, 16.7333, -0.9477], [2.0675, 3.7189, -2.8125], [6.1722, 16.7808, -4.7094], [6.2276, 3.6633, -6.5901]]}}}}, "for reference, copper's vacancy, calculated alike": {"migration barrier, eV": {"r²SCAN": 0.81, "PBEsol": 0.82, "RPBE": 0.69}, "activation energy, with its formation, eV": {"r²SCAN": 1.96, "PBEsol": 2.07, "RPBE": 1.68}}, "run_times": ["r²SCAN relaxation of the crystal, and its stresses in each functional, in our DFT code (4 atoms): 109 s on 16 vCPUs (AMD EPYC).", "r²SCAN relaxation in our DFT code, 4 runs (96 to 97 atoms): 16 to 95 s each on 16 vCPUs (AMD EPYC).", "r²SCAN single point, with a search for lower electronic states, in our DFT code (96 atoms): 288 s on 16 vCPUs (AMD EPYC).", "PBEsol single point, with a search for lower electronic states, in our DFT code (96 atoms): 159 s on 16 vCPUs (AMD EPYC).", "RPBE single point, with a search for lower electronic states, in our DFT code (96 atoms): 183 s on 16 vCPUs (AMD EPYC).", "r²SCAN vibrations in our DFT code, 6 runs (96 to 97 atoms): 13 to 374 s each on one H200.", "search for forms and paths on a learned potential (97 atoms): 1,535 s on 16 vCPUs (Intel Xeon).", "r²SCAN single points on proposed structures in our DFT code, 3 runs (97 atoms): 105 to 305 s each on 16 vCPUs (AMD EPYC).", "r²SCAN climbing-image elastic band in our DFT code, 8 runs (97 atoms): 22 to 42 s each on one H200.", "r²SCAN relaxation in our DFT code, 4 runs (97 atoms): 9 to 12 s each on one H200.", "r²SCAN single point, with a search for lower electronic states, in our DFT code, 7 runs (97 atoms): 15 to 21 s each on one H200.", "PBEsol single point, with a search for lower electronic states, in our DFT code, 7 runs (97 atoms): 11 to 21 s each on one H200.", "RPBE single point, with a search for lower electronic states, in our DFT code, 7 runs (97 atoms): 11 to 23 s each on one H200."]}